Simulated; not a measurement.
{"material": "Pnma BaI₂(001) on Pnma BaCl₂(001)", "family": "junctions of semiconductors and insulators", "design": {"substrate": "BaCl2", "film": "BaI2", "fit": 1}, "method": "One abrupt interface between two stoichiometric slabs in vacuum, at 0 K, with the film strained to the substrate. Indices are on the axes of each space group's standard setting. Each crystal was relaxed beforehand in r²SCAN+rVV10 in VASP. The learned potential PET-MAD ranked its faces and endings, and with D3 chose the arrangement, and but for magnetic metals and some other magnets set the film's thinning and inner displacements and each slab's far face, which DFT holds as they are. r²SCAN+rVV10 in our DFT code (PAW, 480 eV, dipole correction) relaxed up to 6 Å on each side of the interface, and the same atoms of each slab alone, for up to three pairs of endings. The values are those of the pair with the highest work of separation less the cost of its two cuts, which is the potential's less what the bare slabs gain in DFT. Band edges are those of the unstrained bulk crystals in HSE06, plus any spin–orbit shift from r²SCAN in VASP, lined up by the atoms' potentials in each slab's middle, and followed to the interface along any field there.", "check_against_measurements": {"summary": "The valence offsets were compared with published measurements on 103 pairs, whatever face was measured, and the conduction offsets on 40, many of them derived from measured gaps. They were 0.91 and 0.93 eV off (root mean square). Half of the valence offsets were within 0.38 eV, but 19 missed by over 1 eV, and the worst by 3.9 eV. Sorted afterwards, those with a face that is said to be made neutral by a partly filled plane, or with a warning of a field, did no better than predicting no change, and those with a gap of over 6 eV were about 1.2 eV off. The work and the dipole are unchecked. About a fifth of the library was added after this comparison: most of its magnets, ordered alloys and semimetals, every crystal of over 24 atoms, and those with Pr, Nd or a noble gas.", "properties": {"valence offset": {"bar": "missed, with a mean error in a change of 0.92 eV, against a bar of 0.35 and 1.76 for predicting no change", "least_change_taken_as_resolved": "0.95 eV"}, "conduction offset": {"bar": "missed, with a mean error in a change of 0.70 eV, against a bar of 0.35 and 1.42 for predicting no change", "least_change_taken_as_resolved": "0.95 eV"}}}, "warnings": ["Nothing tests whether the two crystals would react, or whether this interface could be grown. Other faces, endings or oxygen contents can give very different values."], "caution": "Some of these results are doubtful; see the notes after them.", "substrate": {"formula": "BaCl2", "space_group": "Pnma", "lattice_lengths_A": [7.823, 4.708, 9.422], "face": "(001)", "cells_in_the_ending": 1, "outer_planes_before_relaxing": "Cl, Ba at 0.5 Å, Cl at 1.0 Å, Cl at 2.3 Å", "hse06_gap_eV": 6.25, "r2scan_rvv10_gap_without_spin_orbit_coupling_eV": 5.46, "spin_orbit_coupling_included": true, "bare_ionisation_energy_eV": 7.24, "bare_electron_affinity_eV": 0.99}, "film": {"formula": "BaI2", "space_group": "Pnma", "lattice_lengths_A": [8.895, 5.285, 10.696], "face": "(001)", "cells_in_the_ending": 1, "outer_planes_before_relaxing": "I, Ba at 0.5 Å, I at 1.0 Å, I at 2.5 Å", "note": "The lattice lengths are the unstrained crystal's, and the bare levels the strained film's.", "hse06_gap_eV": 3.9, "r2scan_rvv10_gap_without_spin_orbit_coupling_eV": 3.68, "spin_orbit_coupling_included": true, "bare_ionisation_energy_eV": 5.89, "bare_electron_affinity_eV": 2.0}, "fit": "3 cells of BaI₂(001) on 4 of BaCl₂(001), with [100] along [1-10], in 147.3 Å² and 168 atoms; the film is strained by +4.1% and +0.3% in the plane and −1.7% along its normal", "values": {"valence_offset_eV": 2.29, "conduction_offset_eV": -0.07, "work_of_separation_J_per_m2": 0.39, "shortest_distance_across_A": 3.22, "interface_dipole_eV": 0.94, "alignment": "between types I and II, as the two conduction edges are nearly level"}, "standard_errors": {}, "definitions": {"valence_offset_eV": "The film's valence edge less the substrate's.", "conduction_offset_eV": "The film's conduction edge less the substrate's.", "work_of_separation_J_per_m2": "The energy to part the interface into two relaxed slabs, with the film still strained.", "shortest_distance_across_A": "The shortest distance between an atom of the substrate and one of the film.", "interface_dipole_eV": "How far joining raises the film's levels against the substrate's, from where a common vacuum level puts them."}, "search": ["the learned potential PET-MAD, with D3's dispersion, relaxed 32 placings, and has a work of separation of 0.40 J/m² for this one", "BaCl₂ ends, before relaxing and in one cell of its face, in Cl, Ba at 0.5 Å, Cl at 1.0 Å, Cl at 2.3 Å", "BaI₂ ends, before relaxing and in one cell of its face, in I, Ba at 0.5 Å, I at 1.0 Å, I at 2.5 Å"], "other_endings": [], "bonding": "shortest distance across 3.22 Å (Ba–Cl, the film's atom first); contacts within 1.17 times their covalent radii and 0.7 Å of both atoms' shortest: Ba–Cl 3.4 per nm² at 3.22–3.42 Å, I–Ba 2.7 per nm² at 3.37–3.63 Å", "structure": {"cell_A": [[4.708, 7.823, 0.0], [-14.123, 7.823, 0.0], [0.0, 0.0, 53.76]], "symbols": "Cl Ba Cl Cl Ba Cl Cl Ba Cl Cl Ba Cl Cl Ba Cl Cl Ba Cl Cl Ba Cl Cl Ba Cl Cl Ba Cl Cl Ba Cl Cl Ba Cl Cl Ba Cl Cl Ba Cl Cl Ba Cl Cl Ba Cl Cl Ba Cl Cl Ba Cl Cl Ba Cl Cl Ba Cl Cl Ba Cl Cl Ba Cl Cl Ba Cl Cl Ba Cl Cl Ba Cl Cl Ba Cl Cl Ba Cl Cl Ba Cl Cl Ba Cl Cl Ba Cl Cl Ba Cl Cl Ba Cl Cl Ba Cl I Ba I I Ba I I Ba I I Ba I I Ba I I Ba I I Ba I I Ba I I Ba I I Ba I I Ba I I Ba I I Ba I I Ba I I Ba I I Ba I I Ba I I Ba I I Ba I I Ba I I Ba I I Ba I I Ba I I Ba I", "substrate_atoms": 96, "positions_from_the_learned_potential_A": [[-5.89, 7.71, 7.4], [-8.24, 13.74, 8.08], [-8.25, 10.65, 8.14], [-5.89, 12.79, 9.7], [-5.9, 9.74, 9.99], [-12.95, 7.59, 10.65], [-8.24, 11.5, 12.09], [-5.88, 13.68, 12.6], [-5.88, 8.95, 13.07], [-8.24, 14.52, 14.37], [-8.24, 9.79, 14.84], [-5.88, 11.97, 15.33], [-5.88, 8.05, 16.81], [-8.24, 13.7, 17.31], [-8.24, 10.61, 17.78], [-5.88, 12.86, 19.08], [-5.88, 9.77, 19.55], [-13.0, 7.57, 20.06], [-8.28, 11.37, 21.41], [-6.13, 13.58, 22.12], [-5.41, 8.82, 22.73], [-8.4, 14.55, 23.96], [-8.15, 9.46, 23.89], [-6.26, 11.68, 24.77], [-1.18, 7.71, 7.4], [-8.24, 5.92, 8.08], [-3.54, 10.65, 8.14], [-5.89, 4.97, 9.7], [-1.19, 9.74, 9.99], [-8.24, 7.59, 10.65], [-3.53, 11.5, 12.09], [-5.88, 5.86, 12.6], [-1.18, 8.95, 13.07], [-8.24, 6.7, 14.37], [-3.53, 9.79, 14.84], [-5.88, 4.14, 15.33], [-1.18, 8.05, 16.81], [-8.24, 5.88, 17.31], [-3.53, 10.61, 17.78], [-5.88, 5.04, 19.08], [-1.18, 9.77, 19.55], [-8.15, 7.66, 20.14], [-3.58, 11.57, 21.32], [-5.92, 5.95, 21.86], [-1.38, 8.97, 22.51], [-8.34, 6.35, 23.76], [-3.38, 10.84, 24.31], [-5.46, 4.44, 24.38], [-10.6, 7.71, 7.4], [1.17, 5.92, 8.08], [1.17, 2.83, 8.14], [-10.6, 12.79, 9.7], [-10.61, 9.74, 9.99], [1.17, 7.59, 10.65], [1.18, 3.67, 12.09], [-10.59, 13.68, 12.6], [-10.59, 8.95, 13.07], [1.18, 6.7, 14.37], [1.18, 1.96, 14.84], [-10.59, 11.97, 15.33], [-10.59, 8.05, 16.81], [1.18, 5.88, 17.31], [1.18, 2.79, 17.78], [-10.59, 12.86, 19.08], [-10.59, 9.77, 19.55], [1.13, 7.55, 20.13], [1.15, 3.69, 21.54], [3.46, 5.84, 22.16], [-10.71, 8.81, 22.45], [1.09, 6.67, 24.18], [1.09, 1.98, 24.19], [-10.38, 11.52, 24.73], [3.53, 7.71, 7.4], [-3.54, 5.92, 8.08], [-3.54, 2.83, 8.14], [-1.18, 4.97, 9.7], [-1.19, 1.92, 9.99], [-3.54, 7.59, 10.65], [-3.53, 3.67, 12.09], [-1.18, 5.86, 12.6], [-1.18, 1.12, 13.07], [-3.53, 6.7, 14.37], [-3.53, 1.96, 14.84], [-1.18, 4.14, 15.33], [3.53, 8.05, 16.81], [-3.53, 5.88, 17.31], [-3.53, 2.79, 17.78], [-1.18, 5.04, 19.08], [-1.18, 1.95, 19.55], [-3.53, 7.54, 20.03], [-3.49, 3.74, 21.46], [-1.14, 5.91, 22.03], [-1.31, 1.09, 22.51], [-2.17, 8.49, 25.85], [-3.67, 2.05, 24.25], [-1.28, 4.11, 24.57], [-1.13, 9.57, 46.36], [-7.18, 4.83, 45.5], [-5.33, 7.94, 45.58], [-4.23, 4.56, 43.78], [-2.4, 7.55, 43.51], [-3.53, 10.95, 42.75], [-5.91, 7.02, 41.07], [-4.85, 3.57, 40.55], [-1.99, 8.32, 40.04], [-3.01, 11.82, 38.59], [-4.86, 8.76, 38.08], [-3.8, 5.3, 37.56], [-1.44, 9.21, 35.81], [-7.21, 4.84, 35.29], [-5.36, 7.91, 34.78], [-4.34, 4.41, 33.33], [-2.49, 7.48, 32.82], [-3.55, 10.94, 32.3], [-5.94, 7.05, 30.7], [-4.77, 3.52, 29.99], [-1.68, 8.29, 29.62], [-3.02, 11.88, 27.79], [-4.61, 8.69, 27.99], [-3.79, 5.44, 27.37], [3.57, 6.96, 46.36], [-2.47, 2.22, 45.5], [-0.62, 5.33, 45.58], [0.47, 1.95, 43.78], [2.3, 4.94, 43.51], [1.17, 8.34, 42.75], [-1.2, 4.42, 41.07], [-0.14, 0.96, 40.55], [2.72, 5.71, 40.04], [1.7, 9.22, 38.59], [-0.15, 6.15, 38.08], [0.91, 2.69, 37.56], [3.27, 6.6, 35.81], [-2.5, 2.23, 35.29], [-0.66, 5.31, 34.78], [0.37, 1.8, 33.33], [2.22, 4.87, 32.82], [1.15, 8.33, 32.3], [-1.27, 4.33, 30.53], [-0.23, 0.92, 30.05], [2.52, 5.91, 29.49], [1.74, 9.2, 27.56], [-0.41, 6.11, 27.15], [1.13, 2.92, 27.43], [-5.84, 12.18, 46.36], [-11.88, 7.44, 45.5], [-10.03, 10.54, 45.58], [-8.94, 7.17, 43.78], [-7.11, 10.15, 43.51], [-8.24, 13.55, 42.75], [-10.62, 9.63, 41.07], [-9.56, 6.18, 40.55], [-6.69, 10.93, 40.04], [-7.72, 14.43, 38.59], [-9.56, 11.36, 38.08], [-8.5, 7.9, 37.56], [-6.15, 11.82, 35.81], [-11.92, 7.45, 35.29], [-10.07, 10.52, 34.78], [-9.05, 7.02, 33.33], [-7.2, 10.09, 32.82], [-8.26, 13.54, 32.3], [-10.47, 9.75, 30.65], [-9.52, 6.28, 29.92], [-6.56, 11.1, 29.57], [-7.67, 14.61, 27.91], [-9.51, 11.62, 27.81], [-8.18, 8.37, 27.14]], "relaxed_positions_A": [[-5.89, 7.71, 7.4], [-8.24, 13.74, 8.08], [-8.25, 10.65, 8.14], [-5.89, 12.79, 9.7], [-5.9, 9.74, 9.99], [-12.95, 7.59, 10.65], [-8.24, 11.5, 12.09], [-5.88, 13.68, 12.6], [-5.88, 8.95, 13.07], [-8.24, 14.52, 14.37], [-8.24, 9.79, 14.84], [-5.88, 11.97, 15.33], [-5.88, 8.05, 16.81], [-8.24, 13.7, 17.31], [-8.24, 10.61, 17.78], [-5.88, 12.86, 19.08], [-5.88, 9.77, 19.55], [-12.99, 7.58, 20.04], [-8.28, 11.36, 21.39], [-6.12, 13.58, 22.13], [-5.42, 8.83, 22.7], [-8.39, 14.53, 23.94], [-8.16, 9.46, 23.89], [-6.27, 11.67, 24.77], [-1.18, 7.71, 7.4], [-8.24, 5.92, 8.08], [-3.54, 10.65, 8.14], [-5.89, 4.97, 9.7], [-1.19, 9.74, 9.99], [-8.24, 7.59, 10.65], [-3.53, 11.5, 12.09], [-5.88, 5.86, 12.6], [-1.18, 8.95, 13.07], [-8.24, 6.7, 14.37], [-3.53, 9.79, 14.84], [-5.88, 4.14, 15.33], [-1.18, 8.05, 16.81], [-8.24, 5.88, 17.31], [-3.53, 10.61, 17.78], [-5.88, 5.04, 19.08], [-1.18, 9.77, 19.55], [-8.16, 7.66, 20.11], [-3.58, 11.57, 21.31], [-5.91, 5.95, 21.86], [-1.38, 8.96, 22.5], [-8.32, 6.34, 23.75], [-3.38, 10.83, 24.31], [-5.46, 4.42, 24.35], [-10.6, 7.71, 7.4], [1.17, 5.92, 8.08], [1.17, 2.83, 8.14], [-10.6, 12.79, 9.7], [-10.61, 9.74, 9.99], [1.17, 7.59, 10.65], [1.18, 3.67, 12.09], [-10.59, 13.68, 12.6], [-10.59, 8.95, 13.07], [1.18, 6.7, 14.37], [1.18, 1.96, 14.84], [-10.59, 11.97, 15.33], [-10.59, 8.05, 16.81], [1.18, 5.88, 17.31], [1.18, 2.79, 17.78], [-10.59, 12.86, 19.08], [-10.59, 9.77, 19.55], [1.13, 7.56, 20.11], [1.15, 3.69, 21.52], [3.45, 5.83, 22.18], [-10.71, 8.8, 22.43], [1.1, 6.65, 24.18], [1.09, 1.97, 24.19], [-10.38, 11.52, 24.69], [3.53, 7.71, 7.4], [-3.54, 5.92, 8.08], [-3.54, 2.83, 8.14], [-1.18, 4.97, 9.7], [-1.19, 1.92, 9.99], [-3.54, 7.59, 10.65], [-3.53, 3.67, 12.09], [-1.18, 5.86, 12.6], [-1.18, 1.12, 13.07], [-3.53, 6.7, 14.37], [-3.53, 1.96, 14.84], [-1.18, 4.14, 15.33], [3.53, 8.05, 16.81], [-3.53, 5.88, 17.31], [-3.53, 2.79, 17.78], [-1.18, 5.04, 19.08], [-1.18, 1.95, 19.55], [-3.54, 7.55, 20.02], [-3.5, 3.74, 21.43], [-1.13, 5.91, 22.05], [-1.32, 1.08, 22.5], [-2.15, 8.49, 25.81], [-3.67, 2.03, 24.25], [-1.29, 4.09, 24.55], [-1.12, 9.57, 46.34], [-7.16, 4.83, 45.47], [-5.31, 7.94, 45.56], [-4.22, 4.56, 43.75], [-2.39, 7.55, 43.49], [-3.52, 10.95, 42.73], [-5.9, 7.03, 41.04], [-4.83, 3.57, 40.53], [-1.97, 8.33, 40.02], [-3.0, 11.83, 38.57], [-4.84, 8.76, 38.06], [-3.78, 5.3, 37.54], [-1.42, 9.21, 35.79], [-7.2, 4.85, 35.27], [-5.35, 7.92, 34.76], [-4.32, 4.42, 33.31], [-2.48, 7.48, 32.8], [-3.54, 10.94, 32.28], [-5.95, 7.05, 30.67], [-4.79, 3.52, 29.99], [-1.7, 8.3, 29.6], [-3.02, 11.88, 27.76], [-4.63, 8.7, 27.96], [-3.8, 5.46, 27.36], [3.59, 6.97, 46.34], [-2.45, 2.23, 45.47], [-0.6, 5.33, 45.56], [0.49, 1.96, 43.75], [2.32, 4.94, 43.49], [1.19, 8.34, 42.73], [-1.19, 4.42, 41.04], [-0.12, 0.96, 40.53], [2.74, 5.72, 40.02], [1.71, 9.22, 38.57], [-0.13, 6.15, 38.06], [0.93, 2.69, 37.54], [3.28, 6.61, 35.79], [-2.49, 2.24, 35.27], [-0.64, 5.31, 34.76], [0.38, 1.81, 33.31], [2.23, 4.87, 32.8], [1.17, 8.33, 32.28], [-1.26, 4.34, 30.51], [-0.22, 0.92, 30.03], [2.54, 5.9, 29.48], [1.75, 9.2, 27.56], [-0.41, 6.11, 27.17], [1.13, 2.93, 27.42], [-5.83, 12.18, 46.34], [-11.87, 7.44, 45.47], [-10.02, 10.55, 45.56], [-8.93, 7.17, 43.75], [-7.1, 10.16, 43.49], [-8.23, 13.56, 42.73], [-10.6, 9.64, 41.04], [-9.54, 6.18, 40.53], [-6.68, 10.93, 40.02], [-7.7, 14.44, 38.57], [-9.55, 11.37, 38.06], [-8.49, 7.91, 37.54], [-6.13, 11.82, 35.79], [-11.9, 7.45, 35.27], [-10.06, 10.53, 34.76], [-9.03, 7.02, 33.31], [-7.18, 10.09, 32.8], [-8.25, 13.55, 32.28], [-10.48, 9.75, 30.63], [-9.53, 6.28, 29.93], [-6.56, 11.1, 29.55], [-7.67, 14.62, 27.87], [-9.5, 11.63, 27.79], [-8.2, 8.36, 27.12]], "largest_force_eV_per_A": 0.039}, "notes_on_the_results": {"warnings": ["The joined cell has rearranged, moving an atom of Cl in BaCl₂ by 3.0 Å, and another search could end elsewhere."]}, "run_times": ["structure search with the learned potential PET-MAD and D3 (168 atoms): 364 s on 16 vCPUs (Intel Xeon).", "r²SCAN+rVV10 potentials and edges of a bulk crystal in our DFT code, 2 runs (12 atoms): 4 to 6 s each on 16 vCPUs (AMD EPYC).", "HSE06 band edges of a bulk crystal in our DFT code, 2 runs (12 atoms): 7 to 20 s each on 16 vCPUs (AMD EPYC).", "r²SCAN+rVV10 relaxation of a slab in our DFT code, 3 runs (72 to 168 atoms): 45 to 312 s each on 16 vCPUs (AMD EPYC).", "r²SCAN+rVV10 single point of a slab in our DFT code, 3 runs (72 to 168 atoms): 41 to 129 s each on 16 vCPUs (AMD EPYC, Intel Xeon)."]}